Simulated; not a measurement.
{"title": "O dissolved in WSi₂, between its sites and at its vacancies", "series": ["Light impurities in WSi₂, at Si vacancies", "Light impurities in WSi₂, at W vacancies", "Light impurities in WSi₂, between the sites", "O in silicides, at vacancies", "O in silicides, between the sites"], "method": "Plane-wave PAW DFT in VASP 6.6.1, in a neutral periodic cell of the ideal crystal, of fixed size, with no spin–orbit coupling. The supercells have no spin, though PBEsol tested the guest's main structures for a moment. The learned potentials PET-MAD-S 1.6 and PET-OMAD-S 1.0 proposed structures and shaped the optimiser's steps, and give none of the values. r²SCAN relaxed them with quicker settings: a coarse 2×2×2 k-mesh, a smearing of 0.2 eV, a cutoff of 400 eV, and softer PAW datasets, some with fewer semicore shells. Those also gave the guest's force constants, by central differences with the host held still. Its final energies are single points at 500 eV, with the recommended or harder datasets, on a 4×4×4 mesh in the coarse mesh's density (Harris's energy), extrapolated from a smearing of 0.1 eV to none. For those each structure was given any symmetry that it had within 0.1 Å, and stretched to those datasets' lattice, which was relaxed at 800 eV. r²SCAN+rVV10, PBEsol and RPBE gave single points at those structures on the coarse mesh, stretched to each one's own lattice (for r²SCAN+rVV10 only to first order, by the pressure), and take r²SCAN's correction for the mesh and its force constants. Each relaxed its own gases and elements.", "search": "Each potential relaxed the guest from starts all over the crystal and within 2.8 Å of each vacancy, and shook the lowest forms. Forms with a neighbour of another element in the vacancy, and the guest at that neighbour's site, were also sought. r²SCAN screened the unlike low ones by single points, and relaxed the likeliest. A lower form can be missed, and the guest meets no other defect or guest. Twenty random cases were searched again, harder and from another seed but with the same potentials. They gave no lower interstitial, and one trap that was 0.04 eV lower. ", "definitions": "A solution energy is that of putting one guest atom in the crystal, in the lowest form found, and is positive where that costs energy. It's static unless it has the zero-point energies, of the guest and the gas alone. At a vacancy the guest may take the empty site or lie beside it, and the removed atom joins its own pure element (diamond-cubic Si; body-centred cubic W), so those energies are lower in a crystal that is poor in that element, and the sites are not for one equilibrium. A binding energy is that gained when an interstitial guest meets a vacancy that is already there. A solubility is the guests per host atom in equilibrium with 1 bar of each named gas, for an ideal gas and guests that don't meet. Above about −2 it only says how far the guest's activity must fall for the solution to be dilute, and any compound that the guest forms with the host would cap it. Values at a temperature count the guest's own harmonic vibrations and its equivalent places, but not the host's vibrations, expansion, melting or changes of phase, which can be worth a decade or two. A relaxation volume is the defect's swelling of the crystal at a fixed shape: the rise in the cell's pressure times its volume, over the bulk modulus for an even scaling of the perfect crystal. A free crystal's can differ much where the crystal is anisotropic or its atoms shift under pressure, and a small one even in sign. The strain energy is roughly what the even swelling would release, and hasn't been taken off.", "known_errors": "We found no sound measurement for this sort of guest and host, so these values are unchecked. In tests, a still finer mesh moved solution and binding energies by up to 0.07 eV (6%) in eight cases, harder datasets at 600 eV by up to 0.04 eV (1%) in six, and a self-consistent density moved five solution energies by up to 0.03 eV (1%). Seventeen metals' vacancies were within 3% of a second program's. The fine mesh's own correction can be 0.6 eV (20 to 60%), so the other methods, which borrow it, aren't wholly independent. The cell's size wasn't tested. Relaxation volumes come from the coarse mesh, and were up to 12% off for five interstitials, and probably about 20% for copper's vacancy, though one doubtful test gave 50%.", "doubts": ["Some of these results are doubtful; see the notes after them."], "host": {"name": "WSi₂", "structure": "tetragonal MoSi₂ type", "space_group": "I4/mmm (139)", "r²SCAN lattice constants, Å": [3.213, 3.213, 7.805], "r²SCAN bulk modulus, under a uniform stretch with no relaxation, GPa": 238, "supercell": "192 sites, about 15 Å or more from their images", "formation energy, eV per atom": {"r²SCAN": -0.3, "r²SCAN+rVV10": -0.33, "PBEsol": -0.45, "RPBE": -0.31}, "r²SCAN mean Bader charges, e": {"W": 0.08, "Si": -0.04}}, "forms": {"as an interstitial": {"solution energy, eV": {"from O₂ gas": {"static": {"r²SCAN": 1.46, "r²SCAN+rVV10": 1.37, "PBEsol": 1.14, "RPBE": 1.66}, "with zero-point energies": {"r²SCAN": 1.51, "r²SCAN+rVV10": 1.42, "PBEsol": 1.2, "RPBE": 1.71}}, "from H₂O, leaving H₂": {"static": {"r²SCAN": 3.95, "r²SCAN+rVV10": 3.86, "PBEsol": 3.78, "RPBE": 4.02}, "with zero-point energies": {"r²SCAN": 3.74, "r²SCAN+rVV10": 3.65, "PBEsol": 3.59, "RPBE": 3.83}}}, "agreement": "r²SCAN, r²SCAN+rVV10, PBEsol and RPBE put the static solution energy from O₂ gas from 1.14 to 1.66 eV, a spread of 36% of r²SCAN's value.", "log₁₀ of the solubility in this form": {"under O₂": {"100 °C": {"r²SCAN": -24.8, "r²SCAN+rVV10": -23.6, "PBEsol": -20.6, "RPBE": -27.6}, "400 °C": {"r²SCAN": -15.9, "r²SCAN+rVV10": -15.2, "PBEsol": -13.6, "RPBE": -17.4}, "800 °C": {"r²SCAN": -11.7, "r²SCAN+rVV10": -11.3, "PBEsol": -10.2, "RPBE": -12.7}}, "under H₂O and H₂": {"100 °C": {"r²SCAN": -53.1, "r²SCAN+rVV10": -51.9, "PBEsol": -51.0, "RPBE": -54.4}, "400 °C": {"r²SCAN": -30.4, "r²SCAN+rVV10": -29.8, "PBEsol": -29.2, "RPBE": -31.1}, "800 °C": {"r²SCAN": -19.8, "r²SCAN+rVV10": -19.3, "PBEsol": -19.0, "RPBE": -20.2}}}, "r²SCAN's lowest form": {"form": "The guest lies 1.67 Å from the nearest site, which is one of Si.", "guest's nearest atoms' distances, Å": {"Si": [1.8, 1.8], "W": [2.05, 2.05]}, "guest's Bader charge, e": -1.65, "guest's Bader volume, Å³": 8.7, "quanta of the guest's vibrations, meV": [56, 65, 85], "relaxation volume, Å³": 10.8, "strain energy of the fixed cell, eV": 0.03, "atoms around the guest (x y z from it, Å)": "Si 1.72 0.00 0.53; Si -1.72 0.00 0.53; W 0.00 -1.81 -0.96; W 0.00 1.81 -0.96; Si 0.00 1.75 1.85; Si 0.00 -1.75 1.85; Si 1.57 0.00 -2.20; Si -1.57 0.00 -2.20; W 1.60 0.00 3.03; W -1.60 0.00 3.03"}}, "at the Si vacancy": {"lone vacancy's formation energy, eV": {"r²SCAN": 1.92, "r²SCAN+rVV10": 2.06, "PBEsol": 2.23, "RPBE": 1.74}, "solution energy, with the making of the vacancy, eV": {"from O₂ gas": {"static": {"r²SCAN": 1.29, "r²SCAN+rVV10": 1.29, "PBEsol": 1.4, "RPBE": 1.46}, "with zero-point energies": {"r²SCAN": 1.32, "r²SCAN+rVV10": 1.32, "PBEsol": 1.43, "RPBE": 1.49}}, "from H₂O, leaving H₂": {"static": {"r²SCAN": 3.77, "r²SCAN+rVV10": 3.78, "PBEsol": 4.03, "RPBE": 3.83}, "with zero-point energies": {"r²SCAN": 3.55, "r²SCAN+rVV10": 3.55, "PBEsol": 3.81, "RPBE": 3.61}}}, "binding energy, eV": {"static": {"r²SCAN": 2.1, "r²SCAN+rVV10": 2.13, "PBEsol": 1.98, "RPBE": 1.94}, "with zero-point energies": {"r²SCAN": 2.12, "r²SCAN+rVV10": 2.16, "PBEsol": 2.0, "RPBE": 1.96}}, "agreement": "r²SCAN, r²SCAN+rVV10, PBEsol and RPBE put the static binding energy from 1.94 to 2.13 eV, a spread of 9% of r²SCAN's value.", "log₁₀ of the vacancies per host atom that would trap half of the guests": {"100 °C": {"r²SCAN": -29.2, "r²SCAN+rVV10": -29.7, "PBEsol": -27.6, "RPBE": -27.1}, "400 °C": {"r²SCAN": -16.5, "r²SCAN+rVV10": -16.8, "PBEsol": -15.7, "RPBE": -15.4}, "800 °C": {"r²SCAN": -10.6, "r²SCAN+rVV10": -10.8, "PBEsol": -10.1, "RPBE": -9.9}}, "in r²SCAN": {"form": "The guest lies 0.91 Å from the nearest site, which is one of Si. Site with no atom of its own within 0.7 Å: Si (0.9 Å from the guest).", "guest's nearest atoms' distances, Å": {"Si": [1.83, 1.83], "W": [2.09]}, "guest's Bader charge, e": -1.54, "guest's Bader volume, Å³": 10.4, "quanta of the guest's vibrations, meV": [46, 49, 65], "relaxation volume, Å³": 2.3, "strain energy of the fixed cell, eV": 0.0, "atoms around the guest (x y z from it, Å)": "Si -1.03 1.44 -0.45; Si -1.03 -1.44 -0.45; W 0.56 0.00 -2.01; Si 2.13 -1.62 -0.56; Si 2.13 1.62 -0.56; Si -2.72 0.00 0.81; W -1.20 -1.67 2.13; W -1.20 1.67 2.13; Si 0.47 3.12 0.77; Si 0.47 -3.12 0.77; Si 0.47 0.00 3.22; W -2.71 0.00 -1.85; W 2.14 -1.65 2.08; W 2.14 1.65 2.08"}}, "at the W vacancy": {"lone vacancy's formation energy, eV": {"r²SCAN": 3.23, "r²SCAN+rVV10": 3.31, "PBEsol": 3.13, "RPBE": 2.85}, "solution energy, with the making of the vacancy, eV": {"from O₂ gas": {"static": {"r²SCAN": 1.13, "r²SCAN+rVV10": 1.09, "PBEsol": 1.09, "RPBE": 1.35}, "with zero-point energies": {"r²SCAN": 1.16, "r²SCAN+rVV10": 1.13, "PBEsol": 1.12, "RPBE": 1.39}}, "from H₂O, leaving H₂": {"static": {"r²SCAN": 3.61, "r²SCAN+rVV10": 3.58, "PBEsol": 3.72, "RPBE": 3.72}, "with zero-point energies": {"r²SCAN": 3.39, "r²SCAN+rVV10": 3.36, "PBEsol": 3.51, "RPBE": 3.51}}}, "binding energy, eV": {"static": {"r²SCAN": 3.56, "r²SCAN+rVV10": 3.59, "PBEsol": 3.19, "RPBE": 3.16}, "with zero-point energies": {"r²SCAN": 3.58, "r²SCAN+rVV10": 3.61, "PBEsol": 3.21, "RPBE": 3.18}}, "agreement": "r²SCAN, r²SCAN+rVV10, PBEsol and RPBE put the static binding energy from 3.16 to 3.59 eV, a spread of 12% of r²SCAN's value.", "log₁₀ of the vacancies per host atom that would trap half of the guests": {"100 °C": {"r²SCAN": -49.2, "r²SCAN+rVV10": -49.6, "PBEsol": -44.3, "RPBE": -43.8}, "400 °C": {"r²SCAN": -27.8, "r²SCAN+rVV10": -28.0, "PBEsol": -25.0, "RPBE": -24.7}, "800 °C": {"r²SCAN": -17.8, "r²SCAN+rVV10": -18.0, "PBEsol": -16.1, "RPBE": -15.9}}, "in r²SCAN": {"form": "The guest lies 1.27 Å from the nearest site, which is one of W. Site with no atom of its own within 0.7 Å: W (1.3 Å from the guest).", "guest's nearest atoms' distances, Å": {"Si": [1.68, 1.91, 1.91]}, "guest's Bader charge, e": -1.71, "guest's Bader volume, Å³": 11.2, "quanta of the guest's vibrations, meV": [40, 46, 80], "relaxation volume, Å³": 1.4, "strain energy of the fixed cell, eV": 0.0, "atoms around the guest (x y z from it, Å)": "Si 0.37 0.00 1.64; Si -1.18 1.50 0.00; Si -1.18 -1.50 0.00; Si 2.03 1.68 0.03; Si 2.03 -1.68 0.03; Si -2.85 0.00 1.38; W -2.91 0.00 -1.24; Si -1.23 1.57 -2.48; Si -1.23 -1.57 -2.48; W -1.27 -1.61 2.71; W -1.27 1.61 2.71; W 0.35 3.21 -1.22; W 0.35 -3.21 -1.22; Si 1.89 -1.54 -2.45; Si 1.89 1.54 -2.45; Si 0.33 -3.19 1.38; Si 0.33 3.19 1.38"}}}, "notes_on_the_results": {"doubts": ["Vacancies' energies converge slowly with the cell's size in MoSi₂ and WSi₂. "]}, "run_times": ["a perfect crystal, relaxed in r²SCAN in VASP, 4 runs (1 to 3 atoms): 74 to 657 s each on 32 vCPUs (AMD EPYC, Intel Xeon).", "a perfect crystal, relaxed in PBEsol in VASP, 3 runs (1 to 3 atoms): 35 to 256 s each on 32 vCPUs (AMD EPYC).", "a perfect crystal, relaxed in RPBE in VASP, 3 runs (1 to 3 atoms): 33 to 394 s each on 32 vCPUs (AMD EPYC, Intel Xeon).", "a perfect crystal, relaxed in r²SCAN+rVV10 in VASP, 3 runs (1 to 3 atoms): 73 to 430 s each on 32 vCPUs (AMD EPYC).", "a reference gas, relaxed in r²SCAN in VASP, with its vibrations, 3 runs (2 to 3 atoms): 197 to 478 s each on 16 vCPUs (AMD EPYC).", "a reference gas, relaxed in PBEsol in VASP, with its vibrations, 3 runs (2 to 3 atoms): 195 to 297 s each on 16 vCPUs (AMD EPYC, Intel Xeon).", "a reference gas, relaxed in RPBE in VASP, with its vibrations, 3 runs (2 to 3 atoms): 90 to 297 s each on 16 vCPUs (AMD EPYC, Intel Xeon).", "a reference gas, relaxed in r²SCAN+rVV10 in VASP, with its vibrations, 3 runs (2 to 3 atoms): 550 to 1,077 s each on 16 vCPUs (AMD EPYC).", "single points in r²SCAN and r²SCAN+rVV10 in VASP, with Bader charges by critic2, and r²SCAN's levels on the fine mesh, 11 runs (191 to 193 atoms): 4,776 to 16,570 s each on 32 vCPUs (AMD EPYC, Intel Xeon).", "a PBEsol single point in VASP, on the coarse mesh, 11 runs (191 to 193 atoms): 1,476 to 2,949 s each on 16 vCPUs (AMD EPYC, Intel Xeon).", "a RPBE single point in VASP, on the coarse mesh, 11 runs (191 to 193 atoms): 1,677 to 3,110 s each on 16 vCPUs (AMD EPYC, Intel Xeon).", "a search for forms and paths with the learned potential PET-MAD-S 1.6, which only proposes structures (193 atoms): 2,167 s on 8 vCPUs (Intel Xeon).", "a search for forms and paths with the learned potential PET-OMAD-S 1.0, which only proposes structures (193 atoms): 1,530 s on 8 vCPUs (AMD EPYC).", "the choice of the next runs, with any further paths from the learned potential PET-MAD-S 1.6, 8 runs: 1 to 4 s each on 4 vCPUs (AMD EPYC).", "a r²SCAN single point in VASP, to screen a proposed structure, 27 runs (191 to 193 atoms): 1,400 to 3,432 s each on 16 vCPUs (AMD EPYC, Intel Xeon).", "a r²SCAN relaxation in VASP, with the guest's force constants, 4 runs (192 to 193 atoms): 5,237 to 9,306 s each on 32 vCPUs (AMD EPYC).", "a r²SCAN search for a saddle in VASP, with the guest's force constants and a descent to its ends, 7 runs (193 atoms): 10,223 to 36,693 s each on 32 vCPUs (AMD EPYC, Intel Xeon).", "a r²SCAN search for a saddle in VASP, from an elastic band, with the guest's force constants and a descent to its ends (193 atoms): 66,904 s on 32 vCPUs (AMD EPYC).", "a search for a saddle in VASP, with no result as it passed its time limit: 69,004 s on 32 vCPUs (Intel Xeon).", "PBEsol single points in VASP, with and without spin, 4 runs (192 to 193 atoms): 3,463 to 5,612 s each on 16 vCPUs (AMD EPYC, Intel Xeon).", "a search for single sites' forms with the learned potential PET-MAD-S 1.6, which only proposes structures, 2 runs (191 atoms): 681 to 781 s each on 4 vCPUs (AMD EPYC).", "a search for single sites' forms with the learned potential PET-OMat-S 1.0, which only proposes structures, 2 runs (191 atoms): 426 to 678 s each on 4 vCPUs (AMD EPYC).", "a r²SCAN relaxation in VASP, 2 runs (191 atoms): 2,045 to 2,592 s each on 32 vCPUs (AMD EPYC).", "a search for the guest's forms at a vacancy with the learned potential PET-MAD-S 1.6, which only proposes structures, 4 runs (192 atoms): 352 to 515 s each on 8 vCPUs (AMD EPYC).", "a search for the guest's forms at a vacancy with the learned potential PET-OMAD-S 1.0, which only proposes structures, 2 runs (192 atoms): 196 to 406 s each on 8 vCPUs (Intel Xeon)."]}